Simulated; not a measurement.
{"series": "Reactions of SiHCl3 in the gas: insertion at Si–H", "what_changes": "the other molecule", "about": "These values are gathered from the members' own records, and the series may have further members that aren't given here. A pair of members is compared in the methods that have both. The methods disagree on it if two put it in opposite orders, each by more than any stated margin, and it's otherwise too close to tell if one is within that margin. Signs are counted likewise. A percentage is null where the mean size is within the margin. Agreement between methods doesn't show that they're right.", "quantities": [{"quantity": "the reaction's enthalpy at 298 K, in kJ/mol", "methods_and_checks": ["Single points in def2-TZVPD in PySCF, on ωB97X-D3(BJ) structures (or in a few cases ωB97X-V's) that the learned potential OrbMol-v2 proposed, with harmonic thermal terms. Each is one reaction of free molecules in the gas, which was listed by rule, and the pair may react faster in another way. Against measurements on small molecules, ωB97M-V missed three of our five marks. Its reaction enthalpies are off by 7 kJ/mol on average (8%) in 27 cases with no transition metal, which passed, and by 20 (24%) in 14 with one, which missed. Its 16 rates of abstraction are off threefold on average, which passed. Its 12 other rates are off twentyfold, and their changes between like cases by 106%, which missed. The worst are its only two of transition metals: Ti(NMe2)4 with NH3 is ten million times too slow, for no known reason, and Fe(CO)4 with H2, which changes spin, 20,000 times too fast. Its 20 activation energies are off by 7 kJ/mol (42%), which missed. In that order CCSD(T), which lacks that Ti case, is off by 6%, 16%, elevenfold, eightfold and 21%. Four more cases have no calculated rate. Nearly all the rates are of silanes and germanes, and none is of Mo, W, Ru, Rh or Ir, nor of an exchange between centres, a silylation, an addition to an oxo or a transfer of O."], "members": [{"member": "SiHCl3 + GeH2 → GeH3SiCl3", "note": "Its own record has doubts.", "ωB97M-V": -168.1, "PW6B95-D3(BJ)": -173.5, "PBE0-D3(BJ)": -191.5, "r²SCAN-D4": -193.7}, {"member": "SiHCl3 + SiF2 → SiHF2SiCl3", "note": "Its own record has doubts.", "ωB97M-V": -98.6, "PW6B95-D3(BJ)": -114.5, "PBE0-D3(BJ)": -131.0, "r²SCAN-D4": -134.4}, {"member": "SiHCl3 + SiH2 → SiH3SiCl3", "note": "Its own record has doubts.", "ωB97M-V": -221.1, "PW6B95-D3(BJ)": -236.0, "PBE0-D3(BJ)": -250.1, "r²SCAN-D4": -252.7}, {"member": "SiHCl3 + SiHCl → SiH2ClSiCl3", "note": "Its own record has doubts.", "ωB97M-V": -173.9, "PW6B95-D3(BJ)": -186.1, "PBE0-D3(BJ)": -202.2, "r²SCAN-D4": -202.9}], "agreement": {"margin": 4.0, "all methods": {"on_each_member's_sign": {"agree": 4, "disagree": 0}, "on_each_pair's_order": {"agree": 6, "disagree": 0}}, "PW6B95-D3(BJ) against ωB97M-V": {"on_each_member's_sign": {"agree": 4, "disagree": 0}, "on_each_pair's_order": {"agree": 6, "disagree": 0}, "mean_difference": -12.1, "mean_absolute_difference_as_percent_of_the_mean_size": 7.3, "mean_absolute_difference_in_changes_between_members_as_percent_of_their_mean_size": 9.2}, "PBE0-D3(BJ) against ωB97M-V": {"on_each_member's_sign": {"agree": 4, "disagree": 0}, "on_each_pair's_order": {"agree": 6, "disagree": 0}, "mean_difference": -28.3, "mean_absolute_difference_as_percent_of_the_mean_size": 17.1, "mean_absolute_difference_in_changes_between_members_as_percent_of_their_mean_size": 7.4}, "r²SCAN-D4 against ωB97M-V": {"on_each_member's_sign": {"agree": 4, "disagree": 0}, "on_each_pair's_order": {"agree": 6, "disagree": 0}, "mean_difference": -30.5, "mean_absolute_difference_as_percent_of_the_mean_size": 18.4, "mean_absolute_difference_in_changes_between_members_as_percent_of_their_mean_size": 8.9}}}, {"quantity": "the enthalpy of the fastest path's highest saddle over the free reactants at 298 K, in kJ/mol", "methods_and_checks": ["Single points in def2-TZVPD in PySCF, on ωB97X-D3(BJ) structures (or in a few cases ωB97X-V's) that the learned potential OrbMol-v2 proposed, with harmonic thermal terms. Each is one reaction of free molecules in the gas, which was listed by rule, and the pair may react faster in another way. Against measurements on small molecules, ωB97M-V missed three of our five marks. Its reaction enthalpies are off by 7 kJ/mol on average (8%) in 27 cases with no transition metal, which passed, and by 20 (24%) in 14 with one, which missed. Its 16 rates of abstraction are off threefold on average, which passed. Its 12 other rates are off twentyfold, and their changes between like cases by 106%, which missed. The worst are its only two of transition metals: Ti(NMe2)4 with NH3 is ten million times too slow, for no known reason, and Fe(CO)4 with H2, which changes spin, 20,000 times too fast. Its 20 activation energies are off by 7 kJ/mol (42%), which missed. In that order CCSD(T), which lacks that Ti case, is off by 6%, 16%, elevenfold, eightfold and 21%. Four more cases have no calculated rate. Nearly all the rates are of silanes and germanes, and none is of Mo, W, Ru, Rh or Ir, nor of an exchange between centres, a silylation, an addition to an oxo or a transfer of O."], "members": [{"member": "SiHCl3 + GeH2 → GeH3SiCl3", "note": "Its own record has doubts.", "ωB97M-V": -5.6, "PW6B95-D3(BJ)": -18.4, "PBE0-D3(BJ)": -31.6, "r²SCAN-D4": -37.6}, {"member": "SiHCl3 + SiF2 → SiHF2SiCl3", "note": "Its own record has doubts.", "ωB97M-V": 128.7, "PW6B95-D3(BJ)": 107.7, "PBE0-D3(BJ)": 93.6, "r²SCAN-D4": 87.7}, {"member": "SiHCl3 + SiH2 → SiH3SiCl3", "note": "Its own record has doubts.", "ωB97M-V": -19.4, "PW6B95-D3(BJ)": -29.2, "PBE0-D3(BJ)": -34.7, "r²SCAN-D4": -34.6}, {"member": "SiHCl3 + SiHCl → SiH2ClSiCl3", "note": "Its own record has doubts.", "ωB97M-V": 14.6, "PW6B95-D3(BJ)": -2.8, "PBE0-D3(BJ)": -16.3, "r²SCAN-D4": -19.4}], "agreement": {"margin": 4.0, "all methods": {"on_each_member's_sign": {"agree": 3, "disagree": 1}, "on_each_pair's_order": {"agree": 5, "disagree": 0, "too_close_to_tell": 1}}, "PW6B95-D3(BJ) against ωB97M-V": {"on_each_member's_sign": {"agree": 3, "disagree": 0, "too_close_to_tell": 1}, "on_each_pair's_order": {"agree": 6, "disagree": 0}, "mean_difference": -15.2, "mean_absolute_difference_as_percent_of_the_mean_size": 36.2, "mean_absolute_difference_in_changes_between_members_as_percent_of_their_mean_size": 8.2}, "PBE0-D3(BJ) against ωB97M-V": {"on_each_member's_sign": {"agree": 3, "disagree": 1}, "on_each_pair's_order": {"agree": 5, "disagree": 0, "too_close_to_tell": 1}, "mean_difference": -26.8, "mean_absolute_difference_as_percent_of_the_mean_size": 63.8, "mean_absolute_difference_in_changes_between_members_as_percent_of_their_mean_size": 13.8}, "r²SCAN-D4 against ωB97M-V": {"on_each_member's_sign": {"agree": 3, "disagree": 1}, "on_each_pair's_order": {"agree": 5, "disagree": 0, "too_close_to_tell": 1}, "mean_difference": -30.5, "mean_absolute_difference_as_percent_of_the_mean_size": 72.6, "mean_absolute_difference_in_changes_between_members_as_percent_of_their_mean_size": 17.1}}}]}